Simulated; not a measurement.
{"series": "Adsorption of compounds of Co on bare NiSi(010), in the setting Pnma, whose b is the shortest axis", "what_changes": "the ligands", "about": "These values are gathered from the members' own records, and the series may have further members that aren't given here. A pair of members is compared in the methods that have both. The methods disagree on it if two put it in opposite orders, each by more than any stated margin, and it's otherwise too close to tell if one is within that margin. Signs are counted likewise. A percentage is null where the mean size is within the margin. Agreement between methods doesn't show that they're right.", "quantities": [{"quantity": "adsorption energy, in eV", "methods_and_checks": ["Plane-wave PAW DFT, with one adsorbate in a periodic slab's cell. A learned potential proposed the poses, r²SCAN+rVV10 relaxed the best, and the other functionals took its lowest structure, which they relaxed again on metals and left as it was elsewhere, so another form may be lower in them. Each value is for the lowest structure found in which the adsorbate stays whole, counted from the clean slab and the free adsorbate, and is negative for binding. A member that reacted in every start, or in effect in its lowest structure, is missing. Reactions weren't searched for and no barrier was calculated, so a member with no remark on a lower product may be only metastable too. Members can also differ in their cell, as each one's coverage shows, and unlike surfaces in their slab's thickness and in how fully they're ended."], "members": [{"member": "Co(CO)3(NO)", "note": "0.9 per nm²; O bonded to the surface's Si at 1.71 Å, with 1 Co–N bond much stretched, with 3 Ni–Si bonds of the slab opened; counted from a metastable form of the clean slab; its class is unchecked against measurements; its own record has a doubt", "r²SCAN+rVV10": -3.06}, {"member": "CoCp(CO)2", "note": "0.9 per nm²; Co bonded to the surface's Si at 2.21 Å, with 4 Co–C bonds much stretched; counted from a metastable form of the clean slab; its class is unchecked against measurements; its own record has a doubt", "r²SCAN+rVV10": -3.53, "rev-vdW-DF2": -3.11}, {"member": "CoCp2", "note": "0.9 per nm²; Co bonded to the surface's Si at 2.29 Å, with 4 Co–C bonds much stretched, with 4 Ni–Si bonds of the slab opened; counted from a metastable form of the clean slab; its class is unchecked against measurements; its own record has a doubt", "r²SCAN+rVV10": -2.27, "rev-vdW-DF2": -2.24, "vdW-DF2": -1.3}], "agreement": {"margin": 0.05, "all methods": {"on_each_member's_sign": {"agree": 2, "disagree": 0}, "on_each_pair's_order": {"agree": 1, "disagree": 0}}, "rev-vdW-DF2 against r²SCAN+rVV10": {"on_each_member's_sign": {"agree": 2, "disagree": 0}, "on_each_pair's_order": {"agree": 1, "disagree": 0}, "mean_difference": 0.225, "mean_absolute_difference_as_percent_of_the_mean_size": 7.8, "mean_absolute_difference_in_changes_between_members_as_percent_of_their_mean_size": 31.0}}}]}